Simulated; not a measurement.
{"material": "Pbcn V₂C(110) on R-3c Al₂O₃(01-12)", "family": "metals on semiconductors and insulators", "design": {"substrate": "Al2O3", "film": "V2C", "fit": 1}, "method": "One abrupt interface between two stoichiometric slabs in vacuum, at 0 K, with the film strained to the substrate. Indices are on the axes of each space group's standard setting. Each crystal was relaxed beforehand in r²SCAN+rVV10 in VASP. The learned potential PET-MAD ranked its faces and endings, and with D3 chose the arrangement, and but for magnetic metals and some other magnets set the film's thinning and inner displacements and each slab's far face, which DFT holds as they are. r²SCAN+rVV10 in our DFT code (PAW, 480 eV, dipole correction) relaxed up to 6 Å on each side of the interface, and the same atoms of each slab alone, for up to three pairs of endings. The values are those of the pair with the highest work of separation less the cost of its two cuts, which is the potential's less what the bare slabs gain in DFT. Band edges are those of the unstrained bulk crystals in HSE06, plus any spin–orbit shift from r²SCAN in VASP, lined up by the atoms' potentials in each slab's middle, and followed to the interface along any field there.", "check_against_measurements": {"summary": "The barriers were compared with published measurements on 249 pairs, whatever face was measured and with a pair's two barriers related by its measured gap, and were 0.45 eV off for electrons and 0.53 for holes (root mean square), with the largest misses on wide gaps. Their differences between two substrates under one metal beat predicting none, though for electrons only narrowly without the gaps of over 5 eV, but those between two metals on one substrate didn't: they were 0.44 eV off against 0.38, though 70% of those measured at 0.2 eV or more had the right sign. The works were compared with those of 62 pairs, mostly from liquid drops on ceramics or glass and then raised by 28% (the median by which the solid metals' calculated surface energies exceed their liquids' measured surface tensions), and were 0.76 J/m² too high on average, most of all on nitrides, SiC and diamond, and their differences were worse than predicting none (1.04 against 0.54 J/m²). The dipole is unchecked. Where two metals' barriers were calculated to differ by 0.65 eV or more, the measured difference was typically a third of that, so a ranking of metals is the calculation's, and may not hold in real contacts. The 25 electron barriers that were calculated at 0.6 eV or less, with 1.5 eV or more for holes, were 0.5 eV too low on average. About a fifth of the library was added after this comparison: most of its magnets, ordered alloys and semimetals, every crystal of over 24 atoms, and those with Pr, Nd or a noble gas. Eleven electron barriers with those metals, seven of them Cr's, were then 0.77 eV off, or 0.43 without Cr on BN, which was 2.2 eV too low. Three more were stopped unfinished.", "properties": {"electron barrier": {"bar": "missed, with an error in a change of substrate of 0.63 eV, against a bar of 0.40 and 1.31 for predicting no change", "least_change_taken_as_resolved": "0.65 eV"}, "hole barrier": {"bar": "missed, with an error in a change of substrate of 0.80 eV, against a bar of 0.40 and 1.71 for predicting no change", "least_change_taken_as_resolved": "0.8 eV"}}, "failed": {"a barrier's change between two metals on one substrate": "an error of 0.44 eV, against a bar of 0.40 and 0.38 for predicting no change", "work of separation": "an error in a change of 1.04 J/m², against a bar of 0.45 and 0.54 for predicting no change"}}, "known_limit": "Against measurements of liquid metals on crystals with a gap, this method's works of separation did worse than predicting no change. They are those of ideal, clean faces, and can be many times the measured ones, above all on diamond, SiC and nitrides. Our DFT code often warns that a k-mesh, which is shifted off Γ, lacks the crystal's symmetry. For 107 bulk crystals with that warning, the HSE06 gaps were within 0.1 eV of VASP's. Its effect on the slabs is untested.", "warnings": ["Nothing tests how far the two crystals would react in time, or whether this interface could be grown. Other faces, endings or oxygen contents can give very different values."], "substrate": {"formula": "Al2O3", "space_group": "R-3c", "lattice_lengths_A": [4.749, 4.749, 12.952], "face": "(01-12)", "cells_in_the_ending": 1, "outer_planes_before_relaxing": "O₂, Al₂ at 0.4 Å, O₂ at 1.1 Å, Al₂ at 1.8 Å", "on_the_relaxed_bare_face": "each element's outermost atom lies at a depth of 0.0 Å for O and 0.4 Å for Al", "hse06_gap_eV": 8.2, "r2scan_rvv10_gap_without_spin_orbit_coupling_eV": 7.18, "spin_orbit_coupling_included": false, "bare_ionisation_energy_eV": 8.26, "bare_electron_affinity_eV": 0.06}, "film": {"formula": "V2C", "space_group": "Pbcn", "lattice_lengths_A": [4.504, 5.737, 4.997], "face": "(110)", "cells_in_the_ending": 1, "outer_planes_before_relaxing": "V₂, V₂C₂ at 0.9 Å, V₂C₂ at 1.8 Å, V₂ at 2.7 Å", "on_the_relaxed_bare_face": "each element's outermost atom lies at a depth of 0.0 Å for V and 0.5 Å for C", "note": "The lattice lengths are the unstrained crystal's, and the bare levels the strained film's.", "bare_work_function_eV": 3.21}, "fit": "2 cells of V₂C(110) on 3 of Al₂O₃(01-12), with [001] along [01-1-1], in 72.9 Å² and 246 atoms; the film is strained by +2.4% and −2.3% in the plane and +0.1% along its normal", "values": {"electron_barrier_eV": 3.46, "hole_barrier_eV": 4.74, "work_of_separation_J_per_m2": 2.16, "shortest_distance_across_A": 1.87, "interface_dipole_eV": -0.31}, "standard_errors": {"work_of_separation_J_per_m2": 0.05, "electron_barrier_eV": 0.01, "hole_barrier_eV": 0.01, "interface_dipole_eV": 0.3, "shortest_distance_across_A": 0.05}, "definitions": {"electron_barrier_eV": "The substrate's conduction edge less the Fermi level.", "hole_barrier_eV": "The Fermi level less the substrate's valence edge.", "work_of_separation_J_per_m2": "The energy to part the interface into two relaxed slabs, with the film still strained.", "shortest_distance_across_A": "The shortest distance between an atom of the substrate and one of the film.", "interface_dipole_eV": "How far joining raises the film's levels against the substrate's, from where a common vacuum level puts them.", "standard_errors": "Rough allowances for tied endings, a field in a slab, charge in r²SCAN's bands or a semimetal's gap on the k-mesh. They aren't statistical, and leave out the method's own error."}, "search": ["the learned potential PET-MAD, with D3's dispersion, relaxed 32 placings of 3 pairs of endings, and has a work of separation of 2.23 J/m² for this one", "Al₂O₃ ends, before relaxing and in one cell of its face, in O₂, Al₂ at 0.4 Å, O₂ at 1.1 Å, Al₂ at 1.8 Å", "V₂C ends, before relaxing and in one cell of its face, in V₂, V₂C₂ at 0.9 Å, V₂C₂ at 1.8 Å, V₂ at 2.7 Å"], "other_endings": ["in the same DFT with V₂C ending in V₂, V₂ at 0.9 Å, V₂C₂ at 1.7 Å, V₂C₂ at 2.7 Å, which ranks 0.14 J/m² behind: electron barrier 3.47 eV, hole barrier 4.73 eV, dipole +0.29 eV and work of separation 2.26 J/m², with a bare work function of 3.82 eV for V₂C and V–O nearest across (its joined cell's furthest atom, of Al, moved 1.61 Å; less sure, for a rearranged joined cell)", "in the same DFT with V₂C ending in V₂C₂, V₂C₂ at 1.0 Å, V₂ at 1.8 Å, V₂ at 2.7 Å, which ranks 1.08 J/m² behind: electron barrier 3.76 eV, hole barrier 4.44 eV, dipole +0.66 eV and work of separation 1.28 J/m², with a bare work function of 4.48 eV for V₂C and V–O nearest across (its joined cell's furthest atom, of C, moved 0.45 Å)", "another pair of endings ties with the first, in this ranking or in the potential's alone, so its values could have come first"], "bonding": "shortest distance across 1.87 Å (V–O, the film's atom first); contacts within 1.17 times their covalent radii and 0.7 Å of both atoms' shortest: V–O 9.6 per nm² at 1.87–2.26 Å, C–Al 1.4 per nm² at 2.25 Å, V–Al 9.6 per nm² at 2.53–2.97 Å", "structure": {"cell_A": [[0.0, 5.115, 0.0], [-14.247, 0.0, 0.0], [0.0, 0.0, 44.8]], "symbols": "O O Al Al O O Al Al O O O O Al Al O O Al Al O O O O Al Al O O Al Al O O O O Al Al O O Al Al O O O O Al Al O O Al Al O O O O Al Al O O Al Al O O O O Al Al O O Al Al O O O O Al Al O O Al Al O O O O Al Al O O Al Al O O O O Al Al O O Al Al O O O O Al Al O O Al Al O O O O Al Al O O Al Al O O O O Al Al O O Al Al O O O O Al Al O O Al Al O O O O Al Al O O Al Al O O V V V V C C C C V V V V V V V V C C C C V V V V V V V V C C C C V V V V V V V V C C C C V V V V V V V V C C C C V V V V V V V V C C C C V V V V V V V V C C C C V V V V V V V V C C C C V V V V", "substrate_atoms": 150, "positions_from_the_learned_potential_A": [[-6.36, 1.02, 7.16], [-5.51, 3.57, 7.16], [-4.88, 0.12, 7.57], [-6.99, 2.68, 7.57], [-8.05, 4.15, 8.07], [-8.57, 1.6, 8.07], [-7.14, 0.47, 8.85], [-9.48, 3.03, 8.85], [-5.48, 4.85, 9.3], [-6.39, 2.29, 9.3], [-8.76, 3.12, 10.58], [-7.86, 0.56, 10.58], [-7.12, 2.35, 10.96], [-4.75, 4.91, 10.96], [-5.67, 1.23, 11.67], [-6.2, 3.79, 11.67], [-9.5, 2.68, 12.38], [-7.12, 0.12, 12.38], [-7.85, 1.91, 12.73], [-8.77, 4.47, 12.73], [-6.4, 0.21, 14.08], [-5.48, 2.76, 14.08], [-4.75, 4.55, 14.43], [-7.12, 2.0, 14.43], [-8.04, 3.44, 15.14], [-8.58, 0.88, 15.14], [-7.12, 4.88, 15.85], [-9.5, 2.32, 15.85], [-5.48, 4.11, 16.2], [-6.4, 1.56, 16.2], [-8.77, 2.41, 17.55], [-7.85, 4.97, 17.55], [-7.12, 1.64, 17.91], [-4.75, 4.2, 17.91], [-5.67, 0.53, 18.62], [-6.2, 3.09, 18.62], [-9.5, 1.98, 19.3], [-7.12, 4.54, 19.31], [-7.85, 1.23, 19.66], [-8.75, 3.78, 19.69], [-6.4, 4.69, 21.03], [-5.48, 2.07, 21.03], [-4.8, 3.87, 21.43], [-7.12, 1.35, 21.31], [-8.01, 2.76, 22.15], [-8.56, 0.23, 22.09], [-7.18, 4.36, 22.79], [-9.43, 1.71, 22.84], [-5.67, 3.37, 23.11], [-6.41, 0.89, 23.26], [-1.61, 1.02, 7.16], [-0.77, 3.57, 7.16], [-0.13, 0.12, 7.57], [-2.24, 2.68, 7.57], [-3.3, 4.15, 8.07], [-3.82, 1.6, 8.07], [-2.39, 0.47, 8.85], [-4.73, 3.03, 8.85], [-0.73, 4.85, 9.3], [-1.64, 2.29, 9.3], [-4.01, 3.12, 10.58], [-3.11, 0.56, 10.58], [-2.37, 2.35, 10.96], [-0.0, 4.91, 10.96], [-0.92, 1.23, 11.67], [-1.45, 3.79, 11.67], [-4.75, 2.68, 12.38], [-2.37, 0.12, 12.38], [-3.1, 1.91, 12.73], [-4.02, 4.47, 12.73], [-1.65, 0.21, 14.08], [-0.73, 2.76, 14.08], [-0.0, 4.55, 14.43], [-2.37, 2.0, 14.43], [-3.29, 3.44, 15.14], [-3.83, 0.88, 15.14], [-2.37, 4.88, 15.85], [-4.75, 2.32, 15.85], [-0.73, 4.11, 16.2], [-1.65, 1.56, 16.2], [-4.02, 2.41, 17.55], [-3.1, 4.97, 17.55], [-2.37, 1.64, 17.91], [-0.0, 4.2, 17.91], [-0.93, 0.51, 18.62], [-1.46, 3.07, 18.62], [-4.74, 1.98, 19.33], [-2.38, 4.51, 19.33], [-3.11, 1.19, 19.72], [-4.03, 3.77, 19.72], [-1.66, 4.54, 21.04], [-0.71, 1.98, 21.02], [-14.22, 3.75, 21.39], [-2.39, 1.26, 21.42], [-3.34, 2.73, 22.16], [-3.87, 0.16, 22.26], [-2.29, 4.1, 22.8], [-4.81, 1.73, 22.9], [-0.7, 3.26, 23.09], [-1.7, 0.78, 23.11], [-11.11, 1.02, 7.16], [-10.26, 3.57, 7.16], [-9.63, 0.12, 7.57], [-11.74, 2.68, 7.57], [-12.8, 4.15, 8.07], [-13.32, 1.6, 8.07], [-11.89, 0.47, 8.85], [-14.23, 3.03, 8.85], [-10.23, 4.85, 9.3], [-11.14, 2.29, 9.3], [-13.51, 3.12, 10.58], [-12.61, 0.56, 10.58], [-11.87, 2.35, 10.96], [-9.5, 4.91, 10.96], [-10.42, 1.23, 11.67], [-10.95, 3.79, 11.67], [-14.25, 2.68, 12.38], [-11.87, 0.12, 12.38], [-12.6, 1.91, 12.73], [-13.52, 4.47, 12.73], [-11.15, 0.21, 14.08], [-10.23, 2.76, 14.08], [-9.5, 4.55, 14.43], [-11.87, 2.0, 14.43], [-12.79, 3.44, 15.14], [-13.33, 0.88, 15.14], [-11.87, 4.88, 15.85], [-14.25, 2.32, 15.85], [-10.23, 4.11, 16.2], [-11.15, 1.56, 16.2], [-13.52, 2.41, 17.55], [-12.6, 4.97, 17.55], [-11.87, 1.64, 17.91], [-9.5, 4.2, 17.91], [-10.41, 0.53, 18.61], [-10.95, 3.09, 18.61], [-0.0, 1.95, 19.31], [-11.88, 4.52, 19.31], [-12.6, 1.2, 19.68], [-13.52, 3.74, 19.69], [-11.15, 4.6, 20.98], [-10.18, 2.08, 20.99], [-9.53, 3.88, 21.36], [-11.82, 1.29, 21.35], [-12.75, 2.68, 22.16], [-13.3, 0.09, 22.12], [-11.84, 4.18, 22.85], [-0.02, 1.47, 22.85], [-10.2, 3.4, 23.1], [-11.05, 0.83, 22.99], [-12.21, 0.24, 37.64], [-8.64, 3.5, 37.64], [-9.74, 1.04, 36.81], [-6.18, 2.71, 36.81], [-11.5, 1.92, 37.1], [-7.93, 1.82, 37.11], [-12.63, 4.44, 36.0], [-9.07, 4.42, 36.0], [-7.3, 0.18, 36.11], [-10.86, 3.56, 36.11], [-11.9, 1.03, 35.16], [-8.34, 2.71, 35.16], [-9.47, 0.2, 34.27], [-13.03, 3.54, 34.27], [-6.95, 0.97, 33.43], [-10.51, 2.77, 33.43], [-8.74, 1.87, 33.38], [-12.31, 1.87, 33.38], [-9.86, 4.43, 32.51], [-6.29, 4.42, 32.51], [-11.65, 0.21, 32.45], [-8.09, 3.53, 32.46], [-9.12, 0.98, 31.62], [-12.68, 2.77, 31.62], [-6.77, 0.2, 30.73], [-10.32, 3.52, 30.73], [-11.35, 0.96, 29.9], [-7.79, 2.76, 29.9], [-13.14, 1.86, 29.85], [-9.59, 1.86, 29.84], [-7.16, 4.38, 28.89], [-10.67, 4.41, 28.96], [-8.91, 0.2, 28.9], [-12.46, 3.53, 28.97], [-6.44, 0.93, 28.02], [-9.9, 2.75, 28.06], [-11.07, 0.06, 27.15], [-7.54, 3.49, 27.02], [-8.6, 0.8, 25.95], [-12.04, 2.69, 26.48], [-10.27, 1.83, 26.35], [-6.81, 1.74, 26.25], [-11.88, 4.18, 25.13], [-7.86, 4.24, 24.99], [-6.04, 0.09, 25.27], [-9.79, 3.52, 25.18], [-11.02, 0.88, 24.83], [-7.05, 2.5, 24.52], [-5.09, 0.24, 37.64], [-1.51, 3.5, 37.64], [-2.62, 1.04, 36.81], [-13.3, 2.71, 36.81], [-4.37, 1.92, 37.1], [-0.8, 1.82, 37.11], [-5.51, 4.44, 36.0], [-1.95, 4.42, 36.0], [-0.17, 0.18, 36.11], [-3.73, 3.56, 36.11], [-4.78, 1.03, 35.16], [-1.22, 2.71, 35.16], [-2.35, 0.2, 34.27], [-5.91, 3.54, 34.27], [-14.07, 0.97, 33.43], [-3.39, 2.77, 33.43], [-1.62, 1.87, 33.38], [-5.18, 1.87, 33.38], [-2.73, 4.43, 32.51], [-13.41, 4.42, 32.51], [-4.53, 0.21, 32.45], [-0.96, 3.53, 32.46], [-1.99, 0.98, 31.62], [-5.56, 2.77, 31.62], [-13.89, 0.2, 30.73], [-3.19, 3.52, 30.73], [-4.23, 0.96, 29.9], [-0.67, 2.76, 29.9], [-6.02, 1.86, 29.85], [-2.46, 1.86, 29.84], [-14.24, 4.44, 29.03], [-3.6, 4.41, 28.98], [-1.81, 0.2, 28.96], [-5.39, 3.5, 28.88], [-13.49, 0.99, 28.14], [-2.88, 2.76, 28.1], [-4.01, 0.19, 27.21], [-0.42, 3.64, 27.3], [-1.41, 1.06, 26.56], [-4.99, 2.72, 26.18], [-3.22, 1.82, 26.27], [-13.94, 2.06, 26.46], [-4.28, 4.39, 25.38], [-0.82, 4.63, 25.51], [-13.33, 0.45, 25.56], [-2.51, 3.58, 25.65], [-3.14, 0.69, 24.64], [-13.93, 3.18, 24.81]], "relaxed_positions_A": [[-6.36, 1.02, 7.16], [-5.51, 3.57, 7.16], [-4.88, 0.12, 7.57], [-6.99, 2.68, 7.57], [-8.05, 4.15, 8.07], [-8.57, 1.6, 8.07], [-7.14, 0.47, 8.85], [-9.48, 3.03, 8.85], [-5.48, 4.85, 9.3], [-6.39, 2.29, 9.3], [-8.76, 3.12, 10.58], [-7.86, 0.56, 10.58], [-7.12, 2.35, 10.96], [-4.75, 4.91, 10.96], [-5.67, 1.23, 11.67], [-6.2, 3.79, 11.67], [-9.5, 2.68, 12.38], [-7.12, 0.12, 12.38], [-7.85, 1.91, 12.73], [-8.77, 4.47, 12.73], [-6.4, 0.21, 14.08], [-5.48, 2.76, 14.08], [-4.75, 4.55, 14.43], [-7.12, 2.0, 14.43], [-8.04, 3.44, 15.14], [-8.58, 0.88, 15.14], [-7.12, 4.88, 15.85], [-9.5, 2.32, 15.85], [-5.48, 4.11, 16.2], [-6.4, 1.56, 16.2], [-8.77, 2.41, 17.55], [-7.85, 4.97, 17.55], [-7.12, 1.64, 17.91], [-4.75, 4.2, 17.91], [-5.67, 0.53, 18.61], [-6.2, 3.09, 18.62], [-9.5, 1.98, 19.31], [-7.12, 4.54, 19.32], [-7.85, 1.23, 19.67], [-8.75, 3.78, 19.69], [-6.4, 4.68, 21.03], [-5.48, 2.07, 21.02], [-4.79, 3.85, 21.43], [-7.11, 1.35, 21.33], [-8.02, 2.76, 22.16], [-8.56, 0.22, 22.09], [-7.16, 4.36, 22.8], [-9.45, 1.69, 22.79], [-5.67, 3.35, 23.11], [-6.4, 0.89, 23.28], [-1.61, 1.02, 7.16], [-0.77, 3.57, 7.16], [-0.13, 0.12, 7.57], [-2.24, 2.68, 7.57], [-3.3, 4.15, 8.07], [-3.82, 1.6, 8.07], [-2.39, 0.47, 8.85], [-4.73, 3.03, 8.85], [-0.73, 4.85, 9.3], [-1.64, 2.29, 9.3], [-4.01, 3.12, 10.58], [-3.11, 0.56, 10.58], [-2.37, 2.35, 10.96], [-0.0, 4.91, 10.96], [-0.92, 1.23, 11.67], [-1.45, 3.79, 11.67], [-4.75, 2.68, 12.38], [-2.37, 0.12, 12.38], [-3.1, 1.91, 12.73], [-4.02, 4.47, 12.73], [-1.65, 0.21, 14.08], [-0.73, 2.76, 14.08], [0.0, 4.55, 14.43], [-2.37, 2.0, 14.43], [-3.29, 3.44, 15.14], [-3.83, 0.88, 15.14], [-2.37, 4.88, 15.85], [-4.75, 2.32, 15.85], [-0.73, 4.11, 16.2], [-1.65, 1.56, 16.2], [-4.02, 2.41, 17.55], [-3.1, 4.97, 17.55], [-2.37, 1.64, 17.91], [0.0, 4.2, 17.91], [-0.92, 0.52, 18.61], [-1.46, 3.08, 18.61], [-4.74, 1.98, 19.33], [-2.37, 4.51, 19.34], [-3.11, 1.19, 19.71], [-4.03, 3.76, 19.7], [-1.65, 4.55, 21.03], [-0.72, 1.98, 21.01], [-14.22, 3.76, 21.4], [-2.39, 1.26, 21.41], [-3.34, 2.73, 22.15], [-3.88, 0.16, 22.19], [-2.3, 4.12, 22.83], [-4.78, 1.69, 22.9], [-0.7, 3.28, 23.09], [-1.72, 0.8, 23.11], [-11.11, 1.02, 7.16], [-10.26, 3.57, 7.16], [-9.63, 0.12, 7.57], [-11.74, 2.68, 7.57], [-12.8, 4.15, 8.07], [-13.32, 1.6, 8.07], [-11.89, 0.47, 8.85], [-14.23, 3.03, 8.85], [-10.23, 4.85, 9.3], [-11.14, 2.29, 9.3], [-13.51, 3.12, 10.58], [-12.61, 0.56, 10.58], [-11.87, 2.35, 10.96], [-9.5, 4.91, 10.96], [-10.42, 1.23, 11.67], [-10.95, 3.79, 11.67], [-14.25, 2.68, 12.38], [-11.87, 0.12, 12.38], [-12.6, 1.91, 12.73], [-13.52, 4.47, 12.73], [-11.15, 0.21, 14.08], [-10.23, 2.76, 14.08], [-9.5, 4.55, 14.43], [-11.87, 2.0, 14.43], [-12.79, 3.44, 15.14], [-13.33, 0.88, 15.14], [-11.87, 4.88, 15.85], [-14.25, 2.32, 15.85], [-10.23, 4.11, 16.2], [-11.15, 1.56, 16.2], [-13.52, 2.41, 17.55], [-12.6, 4.97, 17.55], [-11.87, 1.64, 17.91], [-9.5, 4.2, 17.91], [-10.41, 0.53, 18.61], [-10.95, 3.09, 18.6], [-0.0, 1.95, 19.32], [-11.88, 4.52, 19.32], [-12.6, 1.19, 19.68], [-13.52, 3.74, 19.68], [-11.14, 4.6, 20.99], [-10.19, 2.08, 21.0], [-9.52, 3.87, 21.37], [-11.84, 1.27, 21.37], [-12.75, 2.69, 22.14], [-13.29, 0.1, 22.13], [-11.84, 4.15, 22.87], [-0.03, 1.49, 22.86], [-10.2, 3.37, 23.14], [-11.03, 0.82, 23.01], [-12.29, 0.25, 37.71], [-8.72, 3.52, 37.71], [-9.82, 1.05, 36.87], [-6.26, 2.72, 36.87], [-11.58, 1.93, 37.17], [-8.01, 1.83, 37.18], [-12.71, 4.45, 36.07], [-9.15, 4.43, 36.07], [-7.38, 0.19, 36.17], [-10.94, 3.57, 36.18], [-11.98, 1.04, 35.22], [-8.43, 2.72, 35.23], [-9.55, 0.21, 34.33], [-13.11, 3.55, 34.33], [-7.03, 0.98, 33.49], [-10.59, 2.78, 33.49], [-8.82, 1.88, 33.45], [-12.39, 1.89, 33.44], [-9.94, 4.44, 32.57], [-6.37, 4.44, 32.58], [-11.73, 0.23, 32.51], [-8.17, 3.54, 32.52], [-9.2, 0.99, 31.69], [-12.77, 2.78, 31.69], [-6.85, 0.21, 30.8], [-10.4, 3.53, 30.8], [-11.43, 0.97, 29.97], [-7.87, 2.77, 29.97], [-13.22, 1.87, 29.92], [-9.67, 1.88, 29.91], [-7.22, 4.39, 28.94], [-10.73, 4.43, 29.02], [-8.98, 0.23, 28.96], [-12.53, 3.53, 29.04], [-6.49, 0.95, 28.08], [-9.98, 2.76, 28.11], [-11.18, 0.04, 27.21], [-7.61, 3.49, 27.06], [-8.66, 0.76, 26.05], [-12.08, 2.69, 26.5], [-10.31, 1.84, 26.39], [-6.88, 1.76, 26.3], [-12.0, 4.17, 25.11], [-7.88, 4.23, 25.04], [-6.09, 0.12, 25.38], [-9.86, 3.57, 25.22], [-11.03, 0.84, 24.89], [-6.99, 2.53, 24.55], [-5.17, 0.25, 37.71], [-1.59, 3.52, 37.71], [-2.7, 1.05, 36.87], [-13.38, 2.72, 36.87], [-4.45, 1.93, 37.17], [-0.89, 1.83, 37.18], [-5.59, 4.45, 36.07], [-2.03, 4.43, 36.07], [-0.25, 0.19, 36.17], [-3.82, 3.57, 36.18], [-4.86, 1.04, 35.22], [-1.3, 2.72, 35.23], [-2.43, 0.21, 34.33], [-5.99, 3.55, 34.33], [-14.16, 0.98, 33.49], [-3.47, 2.78, 33.49], [-1.7, 1.88, 33.45], [-5.26, 1.89, 33.44], [-2.81, 4.44, 32.57], [-13.5, 4.44, 32.58], [-4.61, 0.23, 32.51], [-1.04, 3.54, 32.52], [-2.07, 0.99, 31.69], [-5.64, 2.78, 31.69], [-13.97, 0.21, 30.8], [-3.27, 3.53, 30.8], [-4.31, 0.97, 29.97], [-0.75, 2.77, 29.97], [-6.1, 1.87, 29.92], [-2.54, 1.88, 29.91], [-14.3, 4.45, 29.09], [-3.67, 4.43, 29.05], [-1.87, 0.2, 29.05], [-5.46, 3.51, 28.95], [-13.55, 1.0, 28.18], [-2.93, 2.78, 28.18], [-4.05, 0.22, 27.29], [-0.46, 3.69, 27.32], [-1.46, 1.09, 26.65], [-5.04, 2.79, 26.31], [-3.32, 1.85, 26.39], [-13.98, 2.08, 26.51], [-4.3, 4.43, 25.44], [-0.93, 4.68, 25.5], [-13.42, 0.5, 25.53], [-2.59, 3.58, 25.74], [-3.01, 0.75, 24.76], [-14.02, 3.18, 24.87]], "largest_force_eV_per_A": 0.059}, "run_times": ["structure search with the learned potential PET-MAD and D3 (246 atoms): 666 s on 16 vCPUs (AMD EPYC).", "r²SCAN+rVV10 potentials and edges of a bulk crystal in our DFT code (10 atoms): 8 s on 16 vCPUs (AMD EPYC).", "HSE06 band edges of a bulk crystal in our DFT code (10 atoms): 20 s on 16 vCPUs (Intel Xeon).", "r²SCAN+rVV10 relaxation of a slab in our DFT code, 8 runs (96 to 246 atoms): 122 to 3,326 s each on 16 vCPUs (Intel Xeon).", "r²SCAN+rVV10 single point of a slab in our DFT code, 7 runs (96 to 246 atoms): 67 to 650 s each on 16 vCPUs (Intel Xeon)."]}